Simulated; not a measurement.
{"series": "The 180° wall on (21-30), an IDB* with a kink every 2½ cells, whose step moves those kinks, in bulk SiC that is strained across its polar axis", "what_changes": "the biaxial strain", "about": "These values are gathered from the members' own records, and the series may have further members that aren't given here. A pair of members is compared in the methods that have both. The methods disagree on it if two put it in opposite orders, each by more than any stated margin, and it's otherwise too close to tell if one is within that margin. Signs are counted likewise. A percentage is null where the mean size is within the margin. Agreement between methods doesn't show that they're right.", "quantities": [{"quantity": "the wall's energy, in mJ/m²", "methods_and_checks": ["Plane-wave PAW DFT at 0 K in the DFT code. r²SCAN+rVV10, r²SCAN and PBEsol each have their own structures, and the LDA and HSE06 are single points on the first's, scaled to their own lattices. No directly measured wall energy was found to check these against."], "members": [{"member": "−4%", "r²SCAN+rVV10": 647.0, "r²SCAN": 624.5, "PBEsol": 649.9, "LDA": 673.2, "HSE06": 656.5}, {"member": "−2%", "r²SCAN+rVV10": 595.0, "r²SCAN": 574.6, "PBEsol": 594.6, "LDA": 616.2, "HSE06": 601.9}, {"member": "0%", "r²SCAN+rVV10": 540.9, "r²SCAN": 522.4, "PBEsol": 536.7, "LDA": 556.8, "HSE06": 545.2}, {"member": "+2%", "r²SCAN+rVV10": 488.4, "r²SCAN": 471.6, "PBEsol": 480.6, "LDA": 499.1, "HSE06": 490.7}, {"member": "+4%", "r²SCAN+rVV10": 438.3, "r²SCAN": 423.2, "PBEsol": 427.1, "LDA": 444.6, "HSE06": 438.5}], "agreement": {"margin": 2.0, "all methods": {"on_each_member's_sign": {"agree": 5, "disagree": 0}, "on_each_pair's_order": {"agree": 10, "disagree": 0}}, "r²SCAN against r²SCAN+rVV10": {"on_each_member's_sign": {"agree": 5, "disagree": 0}, "on_each_pair's_order": {"agree": 10, "disagree": 0}, "mean_difference": -18.7, "mean_absolute_difference_as_percent_of_the_mean_size": 3.4, "mean_absolute_difference_in_changes_between_members_as_percent_of_their_mean_size": 3.5}, "PBEsol against r²SCAN+rVV10": {"on_each_member's_sign": {"agree": 5, "disagree": 0}, "on_each_pair's_order": {"agree": 10, "disagree": 0}, "mean_difference": -4.14, "mean_absolute_difference_as_percent_of_the_mean_size": 1.0, "mean_absolute_difference_in_changes_between_members_as_percent_of_their_mean_size": 6.8}, "LDA against r²SCAN+rVV10": {"on_each_member's_sign": {"agree": 5, "disagree": 0}, "on_each_pair's_order": {"agree": 10, "disagree": 0}, "mean_difference": 16.1, "mean_absolute_difference_as_percent_of_the_mean_size": 3.0, "mean_absolute_difference_in_changes_between_members_as_percent_of_their_mean_size": 9.6}, "HSE06 against r²SCAN+rVV10": {"on_each_member's_sign": {"agree": 5, "disagree": 0}, "on_each_pair's_order": {"agree": 10, "disagree": 0}, "mean_difference": 4.64, "mean_absolute_difference_as_percent_of_the_mean_size": 0.9, "mean_absolute_difference_in_changes_between_members_as_percent_of_their_mean_size": 4.4}}}, {"quantity": "the barrier to one step of the whole wall, in mJ/m²", "methods_and_checks": ["Plane-wave PAW DFT at 0 K in the DFT code. r²SCAN+rVV10, r²SCAN and PBEsol each have their own structures, and the LDA and HSE06 are single points on the first's, scaled to their own lattices. These barriers are for a periodic cell, and none has been checked against a measurement. In AlN eight defects' effects on one changed by 100% of their mean size, on average, in a cell of twice the area."], "members": [{"member": "−4%", "r²SCAN+rVV10": 480.8, "r²SCAN": 479.5, "PBEsol": 454.7, "LDA": 469.2, "HSE06": 489.5}, {"member": "−2%", "r²SCAN+rVV10": 424.8, "r²SCAN": 424.6, "PBEsol": 397.9, "LDA": 410.4, "HSE06": 432.5}, {"member": "0%", "r²SCAN+rVV10": 382.8, "r²SCAN": 383.4, "PBEsol": 355.3, "LDA": 366.2, "HSE06": 389.8}, {"member": "+2%", "r²SCAN+rVV10": 354.3, "r²SCAN": 352.1, "PBEsol": 325.5, "LDA": 335.7, "HSE06": 360.1}, {"member": "+4%", "r²SCAN+rVV10": 329.7, "r²SCAN": 331.6, "PBEsol": 300.0, "LDA": 309.0, "HSE06": 335.2}], "agreement": {"margin": 2.0, "all methods": {"on_each_member's_sign": {"agree": 5, "disagree": 0}, "on_each_pair's_order": {"agree": 10, "disagree": 0}}, "r²SCAN against r²SCAN+rVV10": {"on_each_member's_sign": {"agree": 5, "disagree": 0}, "on_each_pair's_order": {"agree": 10, "disagree": 0}, "mean_difference": -0.24, "mean_absolute_difference_as_percent_of_the_mean_size": 0.3, "mean_absolute_difference_in_changes_between_members_as_percent_of_their_mean_size": 2.7}, "PBEsol against r²SCAN+rVV10": {"on_each_member's_sign": {"agree": 5, "disagree": 0}, "on_each_pair's_order": {"agree": 10, "disagree": 0}, "mean_difference": -27.8, "mean_absolute_difference_as_percent_of_the_mean_size": 7.0, "mean_absolute_difference_in_changes_between_members_as_percent_of_their_mean_size": 2.4}, "LDA against r²SCAN+rVV10": {"on_each_member's_sign": {"agree": 5, "disagree": 0}, "on_each_pair's_order": {"agree": 10, "disagree": 0}, "mean_difference": -16.4, "mean_absolute_difference_as_percent_of_the_mean_size": 4.2, "mean_absolute_difference_in_changes_between_members_as_percent_of_their_mean_size": 6.0}, "HSE06 against r²SCAN+rVV10": {"on_each_member's_sign": {"agree": 5, "disagree": 0}, "on_each_pair's_order": {"agree": 10, "disagree": 0}, "mean_difference": 6.94, "mean_absolute_difference_as_percent_of_the_mean_size": 1.8, "mean_absolute_difference_in_changes_between_members_as_percent_of_their_mean_size": 2.2}}}]}